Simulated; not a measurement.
{"series": "Covers on the 1.17 nm (110) film of Nb (bcc)", "what_changes": "the element on its upper face, at 6.4 atoms per nm²", "about": "These values are gathered from the members' own records, and the series may have further members that aren't given here. A pair of members is compared in the methods that have both. The methods disagree on it if two put it in opposite orders, each by more than any stated margin, and it's otherwise too close to tell if one is within that margin. Signs are counted likewise. A percentage is null where the mean size is within the margin. Agreement between methods doesn't show that they're right.", "quantities": [{"quantity": "the change in the ballistic conductance along [1-1-1], in % of the bare film's", "methods_and_checks": ["Plane-wave DFT in VASP, for perfect, free-standing cuts through the crystal, relaxed in r²SCAN, and scaled to each other method's lattice. The cover has one atom in every 2 repeats of the bare film, or 6.4 per nm². It's perfectly ordered, so it changes the bands but scatters nothing. Its atoms lie 3.3 Å apart, in rows that are 4.7 Å apart and run at 55° to [1-1-1] and 0° to [001]. Sizes are nominal. The ballistic conductance counts the open channels at 300 K, and isn't a resistivity. It hasn't been checked against measurements."], "members": [{"member": "F", "r²SCAN": -18.0, "PBEsol": -18.0, "RPBE": -18.0}, {"member": "H", "r²SCAN": -14.0, "PBEsol": -14.0, "RPBE": -14.0}, {"member": "N", "note": "It has moments in r²SCAN, unlike the bulk in these runs. r²SCAN tends to overestimate a metal's moments, so they may be too large or spurious. The methods differ by over half on the largest moment, which is part of their spread.", "r²SCAN": -30.0, "PBEsol": -24.0, "RPBE": -24.0}, {"member": "O", "r²SCAN": -22.0, "PBEsol": -23.0, "RPBE": -23.0}], "agreement": {"margin": 3.0, "all methods": {"on_each_member's_sign": {"agree": 4, "disagree": 0}, "on_each_pair's_order": {"agree": 5, "disagree": 0, "too_close_to_tell": 1}}, "PBEsol against r²SCAN": {"on_each_member's_sign": {"agree": 4, "disagree": 0}, "on_each_pair's_order": {"agree": 5, "disagree": 0, "too_close_to_tell": 1}, "mean_difference": 1.25, "mean_absolute_difference_as_percent_of_the_mean_size": 8.3, "mean_absolute_difference_in_changes_between_members_as_percent_of_their_mean_size": 40.4}, "RPBE against r²SCAN": {"on_each_member's_sign": {"agree": 4, "disagree": 0}, "on_each_pair's_order": {"agree": 5, "disagree": 0, "too_close_to_tell": 1}, "mean_difference": 1.25, "mean_absolute_difference_as_percent_of_the_mean_size": 8.3, "mean_absolute_difference_in_changes_between_members_as_percent_of_their_mean_size": 40.4}}}, {"quantity": "the change in the ballistic conductance along [001], in % of the bare film's", "methods_and_checks": ["Plane-wave DFT in VASP, for perfect, free-standing cuts through the crystal, relaxed in r²SCAN, and scaled to each other method's lattice. The cover has one atom in every 2 repeats of the bare film, or 6.4 per nm². It's perfectly ordered, so it changes the bands but scatters nothing. Its atoms lie 3.3 Å apart, in rows that are 4.7 Å apart and run at 55° to [1-1-1] and 0° to [001]. Sizes are nominal. The ballistic conductance counts the open channels at 300 K, and isn't a resistivity. It hasn't been checked against measurements."], "members": [{"member": "F", "r²SCAN": -14.0, "PBEsol": -15.0, "RPBE": -15.0}, {"member": "H", "r²SCAN": -10.0, "PBEsol": -10.0, "RPBE": -10.0}, {"member": "N", "note": "It has moments in r²SCAN, unlike the bulk in these runs. r²SCAN tends to overestimate a metal's moments, so they may be too large or spurious. The methods differ by over half on the largest moment, which is part of their spread.", "r²SCAN": -26.0, "PBEsol": -20.0, "RPBE": -20.0}, {"member": "O", "r²SCAN": -21.0, "PBEsol": -20.0, "RPBE": -21.0}], "agreement": {"margin": 3.0, "all methods": {"on_each_member's_sign": {"agree": 4, "disagree": 0}, "on_each_pair's_order": {"agree": 5, "disagree": 0, "too_close_to_tell": 1}}, "PBEsol against r²SCAN": {"on_each_member's_sign": {"agree": 4, "disagree": 0}, "on_each_pair's_order": {"agree": 5, "disagree": 0, "too_close_to_tell": 1}, "mean_difference": 1.5, "mean_absolute_difference_as_percent_of_the_mean_size": 11.3, "mean_absolute_difference_in_changes_between_members_as_percent_of_their_mean_size": 40.0}, "RPBE against r²SCAN": {"on_each_member's_sign": {"agree": 4, "disagree": 0}, "on_each_pair's_order": {"agree": 5, "disagree": 0, "too_close_to_tell": 1}, "mean_difference": 1.25, "mean_absolute_difference_as_percent_of_the_mean_size": 9.9, "mean_absolute_difference_in_changes_between_members_as_percent_of_their_mean_size": 38.2}}}]}